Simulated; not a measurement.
{"material": "Cmcm ScGe₂(010) on I4/m Ba₂CaWO₆(110)", "family": "metals on semiconductors and insulators", "design": {"substrate": "Ba2CaWO6", "film": "ScGe2", "fit": 1}, "method": "One abrupt interface between two stoichiometric slabs in vacuum, at 0 K, with the film strained to the substrate. Indices are on the axes of each space group's standard setting. Each crystal was relaxed beforehand in r²SCAN+rVV10 in VASP. The learned potential PET-MAD ranked its faces and endings, and with D3 chose the arrangement, and but for magnetic metals and some other magnets set the film's thinning and inner displacements and each slab's far face, which DFT holds as they are. r²SCAN+rVV10 in our DFT code (PAW, 480 eV, dipole correction) relaxed up to 6 Å on each side of the interface, and the same atoms of each slab alone, for up to three pairs of endings. The values are those of the pair with the highest work of separation less the cost of its two cuts, which is the potential's less what the bare slabs gain in DFT. Band edges are those of the unstrained bulk crystals in HSE06, plus any spin–orbit shift from r²SCAN in VASP, lined up by the atoms' potentials in each slab's middle, and followed to the interface along any field there.", "check_against_measurements": {"summary": "The barriers were compared with published measurements on 249 pairs, whatever face was measured and with a pair's two barriers related by its measured gap, and were 0.45 eV off for electrons and 0.53 for holes (root mean square), with the largest misses on wide gaps. Their differences between two substrates under one metal beat predicting none, though for electrons only narrowly without the gaps of over 5 eV, but those between two metals on one substrate didn't: they were 0.44 eV off against 0.38, though 70% of those measured at 0.2 eV or more had the right sign. The works were compared with those of 62 pairs, mostly from liquid drops on ceramics or glass and then raised by 28% (the median by which the solid metals' calculated surface energies exceed their liquids' measured surface tensions), and were 0.76 J/m² too high on average, most of all on nitrides, SiC and diamond, and their differences were worse than predicting none (1.04 against 0.54 J/m²). The dipole is unchecked. Where two metals' barriers were calculated to differ by 0.65 eV or more, the measured difference was typically a third of that, so a ranking of metals is the calculation's, and may not hold in real contacts. The 25 electron barriers that were calculated at 0.6 eV or less, with 1.5 eV or more for holes, were 0.5 eV too low on average. About a fifth of the library was added after this comparison: most of its magnets, ordered alloys and semimetals, every crystal of over 24 atoms, and those with Pr, Nd or a noble gas. Eleven electron barriers with those metals, seven of them Cr's, were then 0.77 eV off, or 0.43 without Cr on BN, which was 2.2 eV too low. Three more were stopped unfinished.", "properties": {"electron barrier": {"bar": "missed, with an error in a change of substrate of 0.63 eV, against a bar of 0.40 and 1.31 for predicting no change", "least_change_taken_as_resolved": "0.65 eV"}, "hole barrier": {"bar": "missed, with an error in a change of substrate of 0.80 eV, against a bar of 0.40 and 1.71 for predicting no change", "least_change_taken_as_resolved": "0.8 eV"}}, "failed": {"a barrier's change between two metals on one substrate": "an error of 0.44 eV, against a bar of 0.40 and 0.38 for predicting no change", "work of separation": "an error in a change of 1.04 J/m², against a bar of 0.45 and 0.54 for predicting no change"}}, "known_limit": "Against measurements of liquid metals on crystals with a gap, this method's works of separation did worse than predicting no change. They are those of ideal, clean faces, and can be many times the measured ones, above all on diamond, SiC and nitrides. Our DFT code often warns that a k-mesh, which is shifted off Γ, lacks the crystal's symmetry. For 107 bulk crystals with that warning, the HSE06 gaps were within 0.1 eV of VASP's. Its effect on the slabs is untested.", "warnings": ["Nothing tests how far the two crystals would react in time, or whether this interface could be grown. Other faces, endings or oxygen contents can give very different values."], "substrate": {"formula": "Ba2CaWO6", "space_group": "I4/m", "lattice_lengths_A": [5.925, 5.925, 8.382], "face": "(110)", "cells_in_the_ending": 1, "outer_planes_before_relaxing": "CaWO₄, Ba₂O at 2.1 Å, O at 2.3 Å", "on_the_relaxed_bare_face": "each element's outermost atom lies at a depth of 0.0 Å for Ca, 0.1 Å for O, 0.4 Å for W and 2.2 Å for Ba", "hse06_gap_eV": 4.25, "r2scan_rvv10_gap_without_spin_orbit_coupling_eV": 3.27, "spin_orbit_coupling_included": true, "bare_ionisation_energy_eV": 6.34, "bare_electron_affinity_eV": 2.09}, "film": {"formula": "ScGe2", "space_group": "Cmcm", "lattice_lengths_A": [3.868, 14.955, 3.777], "face": "(010)", "cells_in_the_ending": 1, "outer_planes_before_relaxing": "Sc, Ge at 0.7 Å, Ge at 2.4 Å", "on_the_relaxed_bare_face": "each element's outermost atom lies at a depth of 0.0 Å for Sc and 0.4 Å for Ge", "note": "The lattice lengths are the unstrained crystal's, and the bare levels the strained film's.", "bare_work_function_eV": 2.7}, "fit": "5 cells of ScGe₂(010) on 2 of Ba₂CaWO₆(110), with [201] along [1-10], in 70.2 Å² and 160 atoms; the film is strained by −0.8% and −3.1% in the plane and +1.9% along its normal", "values": {"electron_barrier_eV": 0.49, "hole_barrier_eV": 3.75, "work_of_separation_J_per_m2": 1.58, "shortest_distance_across_A": 2.03, "interface_dipole_eV": 0.12}, "standard_errors": {}, "definitions": {"electron_barrier_eV": "The substrate's conduction edge less the Fermi level.", "hole_barrier_eV": "The Fermi level less the substrate's valence edge.", "work_of_separation_J_per_m2": "The energy to part the interface into two relaxed slabs, with the film still strained.", "shortest_distance_across_A": "The shortest distance between an atom of the substrate and one of the film.", "interface_dipole_eV": "How far joining raises the film's levels against the substrate's, from where a common vacuum level puts them."}, "search": ["the learned potential PET-MAD, with D3's dispersion, relaxed 64 placings of 4 pairs of endings, and has a work of separation of 1.68 J/m² for this one", "Ba₂CaWO₆ ends, before relaxing and in one cell of its face, in CaWO₄, Ba₂O at 2.1 Å, O at 2.3 Å", "ScGe₂ ends, before relaxing and in one cell of its face, in Sc, Ge at 0.7 Å, Ge at 2.4 Å"], "other_endings": ["in the same DFT with Ba₂CaWO₆ ending in Ba₂O, O at 0.3 Å, CaWO₄ at 2.3 Å and ScGe₂ ending in Ge₂, Sc at 2.2 Å, Ge at 2.9 Å, which ranks 0.20 J/m² behind: electron barrier 1.04 eV, hole barrier 3.20 eV, dipole +3.05 eV and work of separation 1.39 J/m², with a bare ionisation energy of 5.28 eV for Ba₂CaWO₆, a bare work function of 5.12 eV for ScGe₂ and Ge–O nearest across (its joined cell's furthest atom, of Ge, moved 0.97 Å)", "in the same DFT with Ba₂CaWO₆ ending in Ba₂O, O at 0.3 Å, CaWO₄ at 2.3 Å, which ranks 0.50 J/m² behind: electron barrier 0.17 eV, hole barrier 4.08 eV, dipole +1.51 eV and work of separation 1.08 J/m², with a bare ionisation energy of 5.28 eV for Ba₂CaWO₆ and Sc–O nearest across (its joined cell's furthest atom, of Ge, moved 1.06 Å; less sure, for charge in r²SCAN's own bands)"], "bonding": "shortest distance across 2.03 Å (Sc–O, the film's atom first); contacts within 1.17 times their covalent radii and 0.7 Å of both atoms' shortest: Sc–O 12.8 per nm² at 2.03–2.68 Å, Ge–W 2.8 per nm² at 2.65–3.26 Å, Ge–Ca 2.8 per nm² at 3.09–3.16 Å", "structure": {"cell_A": [[5.924, 5.926, 0.0], [-5.928, 5.926, 0.0], [0.0, 0.0, 48.0]], "symbols": "O Ba Ba O O Ca W O O O O Ba Ba O O Ca W O O O O Ba Ba O O Ca W O O O O Ba Ba O O Ca W O O O O Ba Ba O O Ca W O O O O Ba Ba O O Ca W O O O O Ba Ba O O Ca W O O O O Ba Ba O O Ca W O O O O Ba Ba O O Ca W O O O O Ba Ba O O Ca W O O O Ge Ge Sc Ge Ge Sc Ge Ge Sc Ge Ge Sc Ge Ge Sc Ge Ge Sc Ge Ge Sc Ge Ge Sc Ge Ge Sc Ge Ge Sc Ge Ge Sc Ge Ge Sc Ge Ge Sc Ge Ge Sc Ge Ge Sc Ge Ge Sc Ge Ge Sc Ge Ge Sc Ge Ge Sc Ge Ge Sc", "substrate_atoms": 100, "positions_from_the_learned_potential_A": [[-0.32, 11.53, 6.92], [3.12, 5.89, 7.26], [-0.03, 3.13, 7.26], [-2.87, 8.98, 7.28], [1.6, 1.62, 9.09], [0.02, 5.94, 9.15], [-2.97, 8.89, 9.19], [-1.61, 7.52, 9.2], [1.61, 4.33, 9.2], [-1.6, 10.23, 9.34], [-3.05, 8.8, 11.12], [0.0, 2.97, 11.32], [2.96, 5.93, 11.32], [-5.88, 5.97, 11.47], [-1.36, 10.49, 13.33], [-2.97, 8.89, 13.39], [-0.0, 5.93, 13.39], [1.36, 4.57, 13.39], [-1.36, 7.28, 13.39], [-4.57, 7.28, 13.44], [-0.04, 11.81, 15.31], [2.96, 5.93, 15.48], [-0.0, 2.96, 15.48], [-2.93, 8.93, 15.66], [-4.32, 7.53, 17.52], [-0.0, 5.93, 17.58], [-2.97, 8.89, 17.58], [-1.61, 7.53, 17.58], [1.6, 4.32, 17.58], [-1.61, 10.25, 17.63], [-3.0, 8.85, 19.5], [-0.0, 2.96, 19.67], [2.96, 5.93, 19.67], [-5.89, 5.96, 19.85], [4.54, 4.55, 21.65], [2.93, 2.97, 21.73], [0.0, 5.95, 21.74], [1.32, 4.58, 21.84], [-1.35, 7.32, 21.75], [-4.59, 7.25, 21.9], [-0.17, 11.65, 23.68], [2.99, 5.99, 23.88], [-0.12, 3.0, 23.76], [-2.79, 8.97, 24.01], [1.33, 1.55, 25.5], [0.02, 11.49, 25.89], [2.56, 2.88, 25.8], [-2.09, 7.24, 26.17], [1.42, 4.34, 25.96], [-1.7, 9.91, 26.18], [-0.32, 5.6, 6.92], [-2.8, 5.89, 7.26], [-0.03, 9.06, 7.26], [-2.87, 3.05, 7.28], [1.6, 7.55, 9.09], [-5.91, 5.94, 9.15], [2.96, 8.89, 9.19], [4.31, 7.52, 9.2], [-4.31, 4.33, 9.2], [-1.6, 4.31, 9.34], [2.87, 8.8, 11.12], [0.0, 8.89, 11.32], [-2.96, 5.93, 11.32], [0.05, 5.97, 11.47], [-1.36, 4.57, 13.33], [2.96, 8.89, 13.39], [-5.93, 5.93, 13.39], [1.35, 10.49, 13.39], [4.56, 7.28, 13.39], [1.36, 7.28, 13.44], [-0.04, 5.89, 15.31], [-2.96, 5.93, 15.48], [-0.0, 8.89, 15.48], [-2.93, 3.0, 15.66], [1.6, 7.53, 17.52], [-5.93, 5.93, 17.58], [-2.96, 2.96, 17.58], [-1.61, 1.6, 17.58], [-4.32, 4.32, 17.58], [-1.61, 4.32, 17.63], [2.92, 8.85, 19.5], [-0.0, 8.89, 19.67], [-2.96, 5.93, 19.67], [0.04, 5.96, 19.85], [-1.37, 4.6, 21.77], [-2.95, 2.96, 21.79], [5.89, 5.91, 21.74], [1.33, 10.46, 21.8], [4.56, 7.27, 21.8], [1.37, 7.29, 21.83], [-0.06, 6.04, 23.71], [-2.97, 5.9, 23.75], [-0.01, 8.91, 23.69], [-2.77, 2.87, 24.2], [1.58, 7.93, 26.25], [-0.01, 6.33, 25.88], [-2.61, 2.99, 26.22], [4.42, 7.3, 26.19], [-3.84, 4.68, 25.98], [-1.25, 4.43, 26.21], [-3.83, 3.89, 41.08], [-1.47, 5.08, 41.07], [-2.06, 3.29, 38.78], [1.5, 8.03, 38.09], [-1.47, 5.07, 36.4], [-3.84, 3.88, 35.65], [-3.24, 5.66, 33.45], [-2.06, 3.29, 33.4], [3.29, 7.47, 31.22], [-3.89, 3.94, 30.64], [-2.21, 3.4, 28.84], [-2.91, 5.75, 27.4], [-2.65, 7.44, 41.08], [-0.28, 8.63, 41.07], [-0.87, 6.84, 38.78], [-3.24, 5.66, 38.09], [-0.28, 8.62, 36.4], [-2.65, 7.44, 35.65], [-2.06, 9.22, 33.45], [-0.87, 6.84, 33.4], [-1.48, 5.06, 31.23], [-2.69, 7.39, 30.28], [-0.74, 6.69, 28.9], [-1.85, 9.19, 28.09], [4.46, 5.07, 41.08], [-5.02, 6.26, 41.07], [0.31, 10.4, 38.78], [-2.06, 9.22, 38.09], [-5.02, 6.25, 36.4], [4.46, 5.07, 35.65], [-0.87, 0.92, 33.45], [0.31, 10.4, 33.4], [-0.34, 8.6, 31.22], [4.46, 5.07, 30.48], [0.38, 10.56, 28.86], [4.77, 6.98, 28.24], [-0.28, 2.7, 41.08], [2.09, 3.89, 41.07], [1.5, 2.1, 38.78], [-0.87, 0.92, 38.09], [2.09, 3.88, 36.4], [-0.28, 2.7, 35.65], [0.32, 4.48, 33.45], [1.5, 2.1, 33.4], [-5.02, 6.3, 31.24], [-0.23, 2.71, 30.39], [1.52, 1.98, 28.53], [0.27, 4.26, 27.93], [0.91, 6.26, 41.08], [3.27, 7.45, 41.07], [2.68, 5.66, 38.78], [0.31, 4.47, 38.09], [3.27, 7.44, 36.4], [0.9, 6.25, 35.65], [1.5, 8.03, 33.45], [2.68, 5.66, 33.4], [2.11, 3.82, 31.21], [0.93, 6.21, 30.67], [2.56, 5.57, 28.86], [1.48, 8.05, 28.3]], "relaxed_positions_A": [[-0.32, 11.53, 6.92], [3.12, 5.89, 7.26], [-0.03, 3.13, 7.26], [-2.87, 8.98, 7.28], [1.6, 1.62, 9.09], [0.02, 5.94, 9.15], [-2.97, 8.89, 9.19], [-1.61, 7.52, 9.2], [1.61, 4.33, 9.2], [-1.6, 10.23, 9.34], [-3.05, 8.8, 11.12], [0.0, 2.97, 11.32], [2.96, 5.93, 11.32], [-5.88, 5.97, 11.47], [-1.36, 10.49, 13.33], [-2.97, 8.89, 13.39], [-0.0, 5.93, 13.39], [1.36, 4.57, 13.39], [-1.36, 7.28, 13.39], [-4.57, 7.28, 13.44], [-0.04, 11.81, 15.31], [2.96, 5.93, 15.48], [-0.0, 2.96, 15.48], [-2.93, 8.93, 15.66], [-4.32, 7.53, 17.52], [-0.0, 5.93, 17.58], [-2.97, 8.89, 17.58], [-1.61, 7.53, 17.58], [1.6, 4.32, 17.58], [-1.61, 10.25, 17.63], [-3.0, 8.85, 19.5], [-0.0, 2.96, 19.67], [2.96, 5.93, 19.67], [-5.89, 5.96, 19.85], [4.54, 4.54, 21.54], [2.93, 2.97, 21.77], [-0.0, 5.95, 21.75], [1.3, 4.56, 21.83], [-1.35, 7.32, 21.71], [-4.6, 7.23, 21.89], [-0.23, 11.6, 23.66], [2.96, 6.05, 24.04], [-0.18, 3.02, 23.81], [-2.69, 9.05, 23.99], [1.38, 1.54, 25.26], [0.05, 11.53, 25.86], [2.63, 2.84, 25.73], [-2.23, 7.24, 26.34], [1.43, 4.26, 25.95], [-1.61, 9.84, 26.15], [-0.32, 5.6, 6.92], [-2.8, 5.89, 7.26], [-0.03, 9.06, 7.26], [-2.87, 3.05, 7.28], [1.6, 7.55, 9.09], [-5.91, 5.94, 9.15], [2.96, 8.89, 9.19], [4.31, 7.52, 9.2], [-4.31, 4.33, 9.2], [-1.6, 4.31, 9.34], [2.87, 8.8, 11.12], [0.0, 8.89, 11.32], [-2.96, 5.93, 11.32], [0.05, 5.97, 11.47], [-1.36, 4.57, 13.33], [2.96, 8.89, 13.39], [-5.93, 5.93, 13.39], [1.35, 10.49, 13.39], [4.56, 7.28, 13.39], [1.36, 7.28, 13.44], [-0.04, 5.89, 15.31], [-2.96, 5.93, 15.48], [-0.0, 8.89, 15.48], [-2.93, 3.0, 15.66], [1.6, 7.53, 17.52], [-5.93, 5.93, 17.58], [-2.96, 2.96, 17.58], [-1.61, 1.6, 17.58], [-4.32, 4.32, 17.58], [-1.61, 4.32, 17.63], [2.92, 8.85, 19.5], [-0.0, 8.89, 19.67], [-2.96, 5.93, 19.67], [0.04, 5.96, 19.85], [-1.39, 4.61, 21.72], [-2.96, 2.95, 21.81], [5.87, 5.9, 21.76], [1.33, 10.45, 21.79], [4.55, 7.27, 21.77], [1.38, 7.28, 21.8], [-0.08, 6.06, 23.71], [-2.98, 5.81, 23.77], [0.07, 8.91, 23.74], [-2.81, 2.89, 24.16], [1.56, 7.83, 26.19], [-0.14, 6.34, 25.9], [-2.64, 3.0, 26.27], [4.41, 7.28, 26.16], [-3.84, 4.65, 25.98], [-1.2, 4.36, 26.13], [-3.86, 3.81, 41.1], [-1.5, 5.0, 41.08], [-2.09, 3.21, 38.79], [1.46, 7.95, 38.1], [-1.5, 4.99, 36.42], [-3.87, 3.8, 35.67], [-3.27, 5.58, 33.47], [-2.09, 3.21, 33.42], [3.25, 7.38, 31.22], [-3.92, 3.86, 30.6], [-2.21, 3.31, 28.86], [-3.06, 5.62, 27.59], [-2.68, 7.36, 41.1], [-0.31, 8.55, 41.08], [-0.9, 6.77, 38.79], [-3.27, 5.58, 38.1], [-0.31, 8.55, 36.42], [-2.68, 7.36, 35.67], [-2.09, 9.14, 33.47], [-0.9, 6.76, 33.42], [-1.51, 4.99, 31.23], [-2.7, 7.32, 30.34], [-0.77, 6.61, 28.91], [-1.85, 9.12, 28.07], [4.43, 4.99, 41.1], [-5.05, 6.18, 41.08], [0.28, 10.32, 38.79], [-2.09, 9.14, 38.1], [-5.05, 6.18, 36.42], [4.43, 4.99, 35.67], [-0.9, 0.84, 33.47], [0.28, 10.32, 33.42], [-0.36, 8.54, 31.24], [4.44, 5.01, 30.5], [0.35, 10.51, 28.84], [4.72, 6.93, 28.19], [-0.31, 2.62, 41.1], [2.06, 3.81, 41.08], [1.47, 2.02, 38.79], [-0.9, 0.84, 38.1], [2.06, 3.8, 36.42], [-0.31, 2.62, 35.67], [0.28, 4.4, 33.47], [1.47, 2.02, 33.42], [-5.05, 6.22, 31.26], [-0.27, 2.64, 30.4], [1.47, 1.92, 28.63], [0.23, 4.15, 27.81], [0.88, 6.18, 41.1], [3.24, 7.37, 41.08], [2.65, 5.58, 38.79], [0.28, 4.4, 38.1], [3.24, 7.36, 36.42], [0.87, 6.18, 35.67], [1.47, 7.95, 33.47], [2.65, 5.58, 33.42], [2.1, 3.74, 31.23], [0.9, 6.13, 30.69], [2.54, 5.48, 28.88], [1.45, 7.96, 28.24]], "largest_force_eV_per_A": 0.053}, "run_times": ["structure search with the learned potential PET-MAD and D3 (160 atoms): 364 s on 16 vCPUs (Intel Xeon).", "r²SCAN+rVV10 potentials and edges of a bulk crystal in our DFT code (10 atoms): 16 s on 16 vCPUs (Intel Xeon).", "HSE06 band edges of a bulk crystal in our DFT code (10 atoms): 11 s on 16 vCPUs (AMD EPYC).", "r²SCAN+rVV10 relaxation of a slab in our DFT code, 7 runs (60 to 160 atoms): 65 to 1,335 s each on 16 vCPUs (Intel Xeon).", "r²SCAN+rVV10 single point of a slab in our DFT code, 7 runs (60 to 160 atoms): 63 to 815 s each on 16 vCPUs (Intel Xeon)."]}